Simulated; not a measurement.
{"formula": "AgPtF5", "space_group": "C2/c", "property": "orbital make-up of the electronic states", "method": {"name": "r²SCAN, with Löwdin's projections of the states", "program": "our DFT code", "known_error": "In our tests on 61 crystals, our DFT code and VASP agreed within 0.05 eV on a centre and 1 point on a share nine times in ten, but another choice of orbitals often changes a share by 10 to 60% of itself, and typically moves a centre by 0.1 eV, or by 0.3 for an early metal's d and 0.7 for a metal's p."}, "notes": ["Our DFT code projects the states on free atoms' orbitals, made orthogonal by Löwdin's method, and our own script averages over energy, so counts and shares are approximate.", "A shell's centre is the mean energy of the middle 80% of its filled states, over all its element's atoms, and its marks are the means around their 10% and 90% points. Its count includes its share of the bonds, so a formally empty shell has one too.", "What a shell has below the lowest energy that is counted, as in the 2s bands of N, O and F, is left out, so its count can be short.", "Energies are from the valence-band top, and states are counted down to −12 eV. A shell may have gaps between its marks, so its centre is a mean and needn't be a level. Weight in a distant band can pull a mark far out, and the centre too.", "The shares of the highest filled and the lowest empty state are means over any states that are degenerate with them. Those within 0.3 eV can differ, since a flatter band nearby can outweigh that state.", "The rest of the states lies in shells that aren't named, such as most elements' outer s, or in no orbital, as between the atoms. Most metals' empty p shells aren't projected on, so their neighbours' counts and shares take in part of that weight.", "These states are calculated without spin–orbit coupling, which would split Pt 5d.", "The remaining notes are on the crystal's structure and ground state.", "r²SCAN puts Cu's and Ag's filled d levels too high, so such a compound's gap is typically 1 to 2 eV too narrow, and can close."], "structure": {"cell": {"a": 8.713, "b": 9.872, "c": 6.387, "beta": 126.97}, "sites": [["Ag", "4e", 0, 0.1294, 0.25], ["Pt", "4c", 0.25, 0.25, 0], ["F", "4e", 0, 0.66, 0.25], ["F", "8f", 0.1381, 0.0827, 0.0117], ["F", "8f", 0.2436, 0.3028, 0.2881]], "relaxed_in": "r²SCAN", "starting_structure": "a guess, made by putting other elements into another crystal's structure, and relaxing or resizing it with learned potentials"}, "values": {"filled_shells": {"Ag 4d": {"electrons_per_atom": 9.9, "centre_eV": -0.66, "lower_mark_eV": -2.0, "upper_mark_eV": -0.2}, "Pt 5d": {"electrons_per_atom": 7.4, "centre_eV": -4.36, "lower_mark_eV": -7.7, "upper_mark_eV": -1.4}, "F 2p": {"electrons_per_atom": 5.5, "centre_eV": -4.68, "lower_mark_eV": -7.4, "upper_mark_eV": -2.1}}, "shares_within_0.3_eV_of_the_valence_band_top_percent": {"Ag 4d": 75, "F 2p": 19, "Pt 5d": 5, "the rest": 1}, "shares_within_0.3_eV_of_the_conduction_band_bottom_percent": {"Pt 5d": 58, "F 2p": 29, "Ag 4d": 3, "the rest": 9}, "shares_of_the_highest_filled_state_percent": {"Ag 4d": 68, "F 2p": 24, "Pt 5d": 8, "the rest": 1}, "shares_of_the_lowest_empty_state_percent": {"Pt 5d": 56, "F 2p": 28, "Ag 4d": 7, "the rest": 9}}, "ground_state": {"method": "r²SCAN", "program": "our DFT code", "energy_above_hull_meV_per_atom": 0, "magnetic_order": "none"}, "run_times": {"this_property": ["Our DFT code, r²SCAN single point with density of states (14 atoms, 150 k-points, 1,100-point k-mesh for the density of states): 33 s on 16 vCPUs (AMD EPYC)."]}}